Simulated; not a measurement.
{"formula": "ZnSb2F12", "space_group": "P-1", "property": "effective masses", "method": {"name": "r²SCAN+rVV10 without spin–orbit coupling or phonons, as the bare bands' conductivity masses, averaged over each edge's carriers at 300 K", "program": "The DFT code and BoltzTraP2 26.3.1", "known_error": "We have no test on bands as narrow as its holes', whose masses depend strongly on the functional, and whose real carriers often hop as small polarons, while in our tests the electrons' masses of 12 semiconductors were 8% off HSE06's."}, "notes": ["A carrier's mass is the harmonic mean over directions.", "The distance to the next band is the least at one k-point, among the states within 0.1 eV of the edge.", "Coordinates of k are in the reciprocal axes of the conventional cell.", "The remaining notes are on the crystal's structure and ground state.", "The gap of a halide in r²SCAN+rVV10 is typically 25 to 35% too narrow, by our tests."], "structure": {"cell": {"a": 4.925, "b": 5.368, "c": 8.499, "alpha": 74.48, "beta": 89.79, "gamma": 62.98}, "sites": [["Zn", "1a", 0, 0, 0], ["Sb", "2i", 0.2621, 0.5117, 0.7331], ["F", "2i", -0.0002, 0.7324, 0.8714], ["F", "2i", 0.036, 0.2588, 0.4489], ["F", "2i", 0.068, 0.2632, 0.8011], ["F", "2i", 0.4539, 0.7454, 0.7134], ["F", "2i", 0.4595, 0.7435, 0.061], ["F", "2i", 0.4606, 0.7447, 0.3698]], "relaxed_in": "r²SCAN+rVV10", "starting_structure": "a guess, made by putting other elements into another crystal's structure, and relaxing or resizing it with learned potentials"}, "values": {"electron_mass_mₑ": 0.68, "electron_masses_by_direction_mₑ": {"at 12° from the normal to the ac plane": 0.62, "at 6° from a": 0.68, "at 8° from the normal to the ab plane": 0.76}, "electron_mass_within_layers_mₑ": 0.65, "electron_density_of_states_mass_mₑ": 0.67, "effective_density_of_conduction_states_at_300_K_per_cm3": 1.4e+19, "conduction_bottom_at": "Γ", "distance_to_the_next_conduction_band_eV": 1.33, "hole_mass_mₑ": 11, "hole_masses_by_direction_mₑ": {"at 26° from [110]": 7.2, "at 3° from [1−1−1]": 10, "at 24° from the normal to the bc plane": 28}, "hole_mass_within_layers_mₑ": 11, "hole_density_of_states_mass_mₑ": 16, "effective_density_of_valence_states_at_300_K_per_cm3": 1.6e+21, "valence_top_at": "zone-boundary point k = (0, 0, 0.5)", "distance_to_the_next_valence_band_eV": 0.0}, "ground_state": {"method": "r²SCAN+rVV10", "program": "dft", "energy_above_hull_meV_per_atom": 0, "magnetic_order": "none"}, "run_times": {"this_property": ["r²SCAN+rVV10 single point with band energies, 5 runs (15 atoms, 60 k-points): from 7 s (bands at 238 k-points) to 16 s (bands at 320 k-points) on 16 vCPUs (AMD EPYC), summing to 53 s.", "BoltzTraP2, band interpolation and Boltzmann transport (15 atoms, 10 bands, 663 irreducible k-points): 12 s on 4 vCPUs (AMD EPYC).", "Together these used 15 vCPU-minutes."]}}